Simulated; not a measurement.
{"formula": "Fr3Ca2I2Cl5", "space_group": "I4/mmm", "property": "relaxed structure and formation energy", "method": {"name": "r²SCAN+rVV10", "program": "dft", "known_error": "On compounds with a large volume per atom in our tests, it missed measured formation enthalpies by 0.06 eV per atom and volumes by 1.7% on average."}, "notes": ["A learned potential took the relaxation's first steps, and DFT finished it. No distortion of lower symmetry was looked for, except any that an order of spins or orbitals brings, so the crystal may be unstable against one.", "The values with spin–orbit coupling rest on a further run, with no atom moved. All the others leave it out.", "The hull is built from a list of measured and predicted phases of these elements, in the same method. Most of those were relaxed by a learned potential and then loosely by DFT, which in a few left the potential's cell as it was.", "A label such as Fr1 counts that element's sites, in the structure's order.", "Our list of phases has no other structure of this formula, so none was compared.", "Nearly all the compounds of Fr from which the hull is built are copies of like elements' compounds, so a missing competing phase is likelier than usual.", "Francium has no stable isotope, so this crystal is radioactive.", "The gap of a halide in r²SCAN+rVV10 is typically 25 to 35% too narrow, by our tests.", "With spin–orbit coupling a gap in r²SCAN+rVV10 is usually too narrow, so it needn't be nearer the real one than the gap without."], "values": {"formation_energy_eV_per_atom": -2.406, "energy_above_hull_meV_per_atom": 0, "band_gap_eV": 4.83, "gap_is_direct": true, "least_direct_gap_eV": 4.83, "density_g_per_cm3": 4.44, "volume_Å3_per_atom": 36.79, "magnetic_order": "none", "formation_energy_with_spin_orbit_eV_per_atom": -2.402, "band_gap_with_spin_orbit_eV": 4.48, "least_direct_gap_with_spin_orbit_eV": 4.48, "dimensions_of_bonding": 3, "is_polar": false, "nearest_neighbours_Å": {"Ca–Cl": 2.7, "Ca–I": 3.12, "Fr–Cl": 3.72}, "neighbours": {"Fr1": "12 Cl (8 at 3.79 and 4 at 3.85 Å) [FrCl₁₂ cuboctahedron]", "Fr2": "4 Cl at 3.72 Å and 5 I (1 at 3.90 and 4 at 3.91 Å)", "Ca": "5 Cl (1 at 2.70 and 4 at 2.72 Å) and 1 I at 3.12 Å [CaCl₅I octahedron]", "I": "1 Ca at 3.12 Å and 5 Fr (1 at 3.90 and 4 at 3.91 Å)", "Cl1": "2 Ca at 2.70 Å (180° apart) and 4 Fr at 3.85 Å", "Cl2": "2 Ca at 2.72 Å (177° apart) and 4 Fr (2 at 3.72 and 2 at 3.79 Å)"}, "lowest_mixture_of_other_formulas": [{"formula": "Fr2CaI2Cl2", "space_group": "I4/mmm", "share_of_atoms": 0.583, "formation_energy_eV_per_atom": -2.216, "structure_is_by_analogy": true}, {"formula": "FrCaCl3", "space_group": "Pm-3m", "share_of_atoms": 0.417, "formation_energy_eV_per_atom": -2.673, "structure_is_by_analogy": true}], "energy_above_that_mixture_meV_per_atom": 0}, "structure": {"cell": {"a": 5.446, "c": 29.773}, "sites": [["Fr", "2a", 0, 0, 0], ["Fr", "4e", 0, 0, 0.1736], ["Ca", "4e", 0, 0, 0.4095], ["I", "4e", 0, 0, 0.3046], ["Cl", "2b", 0, 0, 0.5], ["Cl", "8g", 0, 0.5, 0.0883]], "relaxed_in": "r²SCAN+rVV10", "before_relaxation": {"source": "a guess, made by putting other elements into another crystal's structure, with its cell estimated from like compounds, by learned potentials and a fit to DFT's volumes", "space_group": "I4/mmm", "cell": {"a": 5.512, "c": 30.405}, "sites": [["Fr", "2a", 0, 0, 0], ["Fr", "4e", 0, 0, 0.1739], ["Ca", "4e", 0, 0, 0.4096], ["I", "4e", 0, 0, 0.3052], ["Cl", "2b", 0, 0, 0.5], ["Cl", "8g", 0, 0.5, 0.0886]]}}, "notes_on_the_results": {"notes": ["Through its 1 I and 5 Cl, Ca shares corners with 5 Ca (Ca–Cl–Ca 177 to 180°). That count leaves out Fr.", "The formation energy is relative to bcc Fr (a calculated form, as the solid has never been made), fcc Ca, solid I₂ and Cl₂ molecules.", "The relaxed crystal is itself among the listed phases, one built by analogy with a form of Cs₃Ca₂I₂Cl₅.", "No moments survive from a start with parallel spins.", "The band gap is direct, at Γ."]}, "run_times": {"relaxation_and_ground_state": ["The learned potential PET-MAD, first guess at the structure, which DFT may not use (12 atoms): 9 s on 4 vCPUs (Intel Xeon).", "r²SCAN+rVV10 single point, 2 runs (12 atoms, 25 k-points): 40 s and 90 s (spin-polarised) on 4 vCPUs (Intel Xeon).", "r²SCAN+rVV10 relaxation (12 atoms, 25 k-points, 7 steps): 3.8 min on 4 vCPUs (Intel Xeon).", "r²SCAN+rVV10 relaxation (12 atoms, 100 k-points, 2 steps): 13 s on 16 vCPUs (AMD EPYC).", "r²SCAN+rVV10 single point with band energies (12 atoms, 25 k-points, bands at 29 k-points): 8 s on 16 vCPUs (AMD EPYC).", "r²SCAN+rVV10 single point with band energies (12 atoms, 25 k-points, bands at 10 k-points): 50 s on 4 vCPUs (Intel Xeon).", "r²SCAN+rVV10+SOC single point with band energies, 2 runs (12 atoms, 25 k-points): 60 s (bands at 6 k-points) and 2.0 min (with a search for the band edges over many further k-points) on 16 vCPUs.", "Together these used 82 vCPU-minutes."]}}